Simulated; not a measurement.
{"series": "Pairs of Y on a site of Hf with a defect between the sites in monoclinic HfO2, at the charge 0", "what_changes": "the partner", "about": "These values are gathered from the members' own records, and the series may have further members that aren't given here. A pair of members is compared in the methods that have both. The methods disagree on it if two put it in opposite orders, each by more than any stated margin, and it's otherwise too close to tell if one is within that margin. Signs are counted likewise. A percentage is null where the mean size is within the margin. Agreement between methods doesn't show that they're right.", "quantities": [{"quantity": "the relaxation volume, in Å³", "methods_and_checks": ["Plane-wave PAW DFT, from supercells' stresses, with each method on its own lattice. Against measurements, and as a share of their mean size, HSE06 missed the volumes of 12 dopants in Si, Ge, GaAs and diamond by 20% on average, the pressure shifts of 16 levels in Si, Ge, GaAs and InP by 19%, and the traceless dipoles of 6 defects in Si and diamond by 26%, with every clear sign right. Most of those levels' shifts are largely the band's own. No other host was checked, and so no oxide or nitride."], "members": [{"member": "an interstitial Cu", "HSE06": 11.2, "DD-r²SCAN": 10.8, "r²SCAN": 10.6}, {"member": "an interstitial H", "HSE06": 7.0, "DD-r²SCAN": 6.8, "r²SCAN": 7.0, "HSEsol": 6.6}, {"member": "an interstitial Li", "HSE06": 9.4, "DD-r²SCAN": 9.9, "r²SCAN": 10.0}], "agreement": {"margin": 0.7, "all methods": {"on_each_member's_sign": {"agree": 3, "disagree": 0}, "on_each_pair's_order": {"agree": 2, "disagree": 0, "too_close_to_tell": 1}}, "DD-r²SCAN against HSE06": {"on_each_member's_sign": {"agree": 3, "disagree": 0}, "on_each_pair's_order": {"agree": 3, "disagree": 0}, "mean_difference": -0.0333, "mean_absolute_difference_as_percent_of_the_mean_size": 4.0, "mean_absolute_difference_in_changes_between_members_as_percent_of_their_mean_size": 21.4}, "r²SCAN against HSE06": {"on_each_member's_sign": {"agree": 3, "disagree": 0}, "on_each_pair's_order": {"agree": 2, "disagree": 0, "too_close_to_tell": 1}, "mean_difference": 0.0, "mean_absolute_difference_as_percent_of_the_mean_size": 4.3, "mean_absolute_difference_in_changes_between_members_as_percent_of_their_mean_size": 28.6}}}]}